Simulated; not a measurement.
{"property": "ideal shear strength", "host": "Ru", "host_structure": "hcp", "load": "shear on (1 0 -1 1) along [-1 2 -1 0]", "series": ["Ideal strengths of hcp Ru", "The ideal strength of hcp crystals in shear on (1 0 -1 1) along [-1 2 -1 0]"], "definition": "The crystal's (1 0 -1 1) planes, whose normal is z, are sheared evenly towards [-1 2 -1 0], which is x, with its atoms and the other five stresses relaxed. The ideal strength is the first peak of the true stress against the engineering strain, along a path that keeps the cell's periodicity and the symmetry that the load leaves. It is an upper bound for a crystal with no defects, and real ones usually fail far below it.", "method": "r²SCAN, PBEsol and RPBE each relaxed the crystal and followed its own path, in VASP 6.6.1 (a patched build), in a cell of 2 atoms with 13,122 k-points and Methfessel–Paxton smearing of 0.16 eV. All values are from plane waves to 600 eV and the PAW dataset Ru_sv_GW. Stresses were corrected for the basis's Pulay stress. An optimiser of ours relaxed whatever the load's symmetry leaves free, until what was left should change the stress by about 1% or 0.02 GPa, though a point, even the peak, can be some 6% high where the crystal is about to give way. The highest point was then nudged, within that symmetry, and relaxed again more tightly. A fall of under 2% or 0.12 GPa isn't counted as a peak. The peak is the highest calculated point, so its strain can be off by half a step, and its stress can be about 2% low. The runs had no spin, and at the highest stress a start from parallel moments found no lower state. r²SCAN's path was tested near its highest stress, and further back if it was unstable there. The test took the phonons by finite displacements (Phonopy), at the 8 wavevectors of a supercell of 16 atoms with 432 k-points, and long waves in every direction from the elastic constants under that stress. It misses instabilities at other wavevectors, and any that has healed by that strain. Wavevectors are in the conventional cell's reciprocal vectors. There is no spin–orbit coupling, zero-point motion or temperature.", "known_errors": "On the cases calculated so far, the main method missed its check against published measurements, most of them taken from abstracts or at second hand: a crystal's lowest limit in shear differed from the stress at an indenter's first pop-in by 38% (1.9 GPa) at the median of 22 crystals, and was the higher in 12, and the order was right in 83% of the pairs whose measurements differ by over 30%. In a sample of cases, a finer k-mesh with less smearing moved most peaks by under 1%, but several metals' by up to 7%. Where a curve pauses, the mesh can also decide whether that pause counts as the first peak, and so change the value severalfold. Single points in a second code, our DFT code, on the same structures gave most peak stresses within 2%, and all over 1 GPa within 6%. A metal's first slope is less certain than its peak. ", "peak_stress_GPa": {"r2SCAN": 26.2, "PBEsol": 27.2, "RPBE": 23.4}, "agreement": "The methods span 3.8 GPa, or 15% of their mean size.", "strain_at_the_peak_percent": {"r2SCAN": 18.8, "PBEsol": 18.8, "RPBE": 18.8}, "how_the_path_ends": {"r2SCAN, PBEsol and RPBE": "The stress passes through a smooth peak."}, "earlier_instability": "In r²SCAN the path becomes unstable at about 11.4% strain and 20.1 GPa, which is 77% of its highest stress, by a soft phonon at q = (0.5, 0, 0). Beyond that the crystal would leave this path. It may fail there, or turn into a less symmetric form that carries more, which wasn't followed.", "peak_stress_over_modulus_under_this_load_r2SCAN": 0.13, "unstrained_crystal": {"space_group": "P6_3/mmc (194)", "conventional_cell_to_which_the_indices_refer": {"r2SCAN": {"a_ang": 2.704, "c_ang": 4.26, "gamma": 120.0}, "PBEsol": {"a_ang": 2.692, "c_ang": 4.247, "gamma": 120.0}, "RPBE": {"a_ang": 2.735, "c_ang": 4.311, "gamma": 120.0}}, "modulus_under_this_load_from_the_elastic_constants_r2SCAN_GPa": 201, "the_same_from_a_parabola_through_the_path's_first_three_points_r2SCAN_GPa": 201, "structure_r2SCAN": {"cell_ang": [[-1.352, -1.128, 2.052], [2.704, 0.0, 0.0], [0.0, 3.733, 2.052]], "atoms_ang": ["Ru 1.352 0.557 1.197", "Ru 0.000 2.048 2.907"]}}, "path_r2SCAN": {"columns": ["strain_percent", "stress_GPa", "energy_meV_per_atom", "volume_change_percent", "strain_along_z_percent", "the_Ru–Ru_bond_that_stretches_most_ang"], "rows": ["0.0 | 0.0 | 0.0 | 0.0 | 0.0 | 2.704", "1.4 | 2.81 | 1.7 | 0.0 | 0.0 | 2.719", "3.5 | 7.01 | 10.3 | 0.1 | 0.1 | 2.743", "7.0 | 13.6 | 40.9 | 0.3 | 0.4 | 2.786", "10.5 | 19.0 | 89.4 | 0.7 | 0.8 | 2.834", "14.0 | 23.3 | 152.2 | 1.2 | 1.4 | 2.887", "17.5 | 25.9 | 225.2 | 1.9 | 2.2 | 2.946", "18.8 | 26.2 | 254.2 | 2.2 | 2.5 | 2.973", "21.0 | 25.5 | 301.3 | 2.6 | 3.1 | 3.023", "24.5 | -1.88 | 349.3 | 3.1 | 6.3 | 3.289"]}, "tests_of_stability_r2SCAN": {"columns": ["strain_percent", "lowest_phonon", "stiffness_of_the_softest_long_wave_GPa"], "rows": ["10.5 | 1.32 THz at q = (0.5, 0, 0) | 126.1", "14.0 | 2.27i THz at q = (0.5, 0, 0) | 88.8", "17.5 | 3.61i THz at q = (0, 0.5, 0) | 36.2"]}, "path_PBEsol_strain_percent_and_stress_GPa": "0.0 0.0; 1.4 2.91; 3.5 7.26; 7.0 14.1; 10.5 19.7; 14.0 24.1; 17.5 26.9; 18.8 27.2; 21.0 26.5; 24.5 -4.73", "path_RPBE_strain_percent_and_stress_GPa": "0.0 0.0; 1.4 2.54; 3.5 6.32; 7.0 12.2; 10.5 17.1; 14.0 20.8; 17.5 23.1; 18.8 23.4; 21.0 22.7; 24.5 -4.08", "at_the_highest_stress_r2SCAN": {"space_group": "P-1 (2)", "stresses_xx_yy_zz_yz_xz_xy_GPa_tension_positive": [0.01, 0.0, 0.01, 0.0, 26.2, 0.0], "bonds_in_the_cell_with_their_lengths_unstrained_and_here_ang": ["2 Ru–Ru: 2.70 to 2.97", "1 Ru–Ru: 2.64 to 2.84", "1 Ru–Ru: 2.64 to 2.68", "1 Ru–Ru: 2.64 to 2.66", "1 Ru–Ru: 2.64 to 2.65", "2 Ru–Ru: 2.70 to 2.69", "1 Ru–Ru: 2.64 to 2.58", "1 Ru–Ru: 2.64 to 2.55", "2 Ru–Ru: 2.70 to 2.60"], "structure": {"cell_ang": [[-0.956, -1.184, 2.104], [2.691, 0.0, 0.0], [0.377, 3.683, 2.104]], "atoms_ang": ["Ru 1.587 0.527 1.197", "Ru 0.525 1.973 3.012"]}}, "run_times": ["r²SCAN relaxation of the crystal, in VASP (2 atoms): 491 s on 16 vCPUs (AMD EPYC).", "r²SCAN relaxations along the path, in VASP, 8 runs (2 atoms): 1,323 to 9,161 s each on 16 vCPUs (AMD EPYC, Intel Xeon).", "r²SCAN single point at the peak, and a trial of moments, in VASP (2 atoms): 3,891 s on 16 vCPUs (AMD EPYC).", "r²SCAN phonons and stiffness of the unstrained crystal, in VASP (36 atoms): 9,406 s on 32 vCPUs (AMD EPYC).", "r²SCAN phonons and stiffness of the strained crystal, in VASP, 3 runs (16 atoms): 10,927 to 14,905 s each on 32 vCPUs (AMD EPYC, Intel Xeon).", "PBEsol relaxation of the crystal, in VASP (2 atoms): 73 s on 16 vCPUs (AMD EPYC).", "PBEsol relaxations along the path, in VASP, 5 runs (2 atoms): 1,549 to 4,572 s each on 16 vCPUs (AMD EPYC).", "RPBE relaxation of the crystal, in VASP (2 atoms): 80 s on 16 vCPUs (AMD EPYC).", "RPBE relaxations along the path, in VASP, 7 runs (2 atoms): 1,230 to 6,801 s each on 16 vCPUs (AMD EPYC)."]}